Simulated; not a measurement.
{"series": "Ordered monolayers: R–COOH → RCOO* + H*; bare monoclinic WO₃(001); 3.69 molecules per nm²", "what_changes": "the tail", "about": "These values are gathered from the members' own records, and the series may have further members that aren't given here. A pair of members is compared in the methods that have both. The methods disagree on it if two put it in opposite orders, each by more than any stated margin, and it's otherwise too close to tell if one is within that margin. Signs are counted likewise. A percentage is null where the mean size is within the margin. Agreement between methods doesn't show that they're right.", "quantities": [{"quantity": "the energy of the equation, per molecule, in eV", "methods_and_checks": ["Plane-wave PAW DFT in VASP 6.6.1, at 0 K with no vibrations. rev-vdW-DF2 relaxed the structures, and r²SCAN+rVV10, optB88-vdW and BEEF-vdW are single points on those. These calculations missed our marks against measured monolayers, as their changes of work function are off by 69 to 87%, mostly too negative, and their energies are unchecked. A second, harder search of 55 random layers found a packing over 0.1 eV lower for 3 of them, by up to 0.3 eV (16%). It moved their changes of work function, which depend strongly on the packing, by about 0.14 eV (12%) on average, and by up to 1.6 eV."], "members": [{"member": "R = ethyl", "note": "Protons moved as it relaxed. In each cell the molecules have given none to the face, where by the equation they give 2. The values are of the relaxed structure.", "rev-vdW-DF2": -1.39, "r²SCAN+rVV10": -1.5, "optB88-vdW": -1.57, "BEEF-vdW": -0.95}, {"member": "R = butyl", "note": "Protons moved as it relaxed. In each cell the molecules have given none to the face, where by the equation they give 2. The values are of the relaxed structure.", "rev-vdW-DF2": -1.5, "r²SCAN+rVV10": -1.59, "optB88-vdW": -1.75, "BEEF-vdW": -1.06}, {"member": "R = 1H,1H,2H,2H-perfluorohexyl", "note": "Protons moved as it relaxed. In each cell the molecules have given none to the face, where by the equation they give 2. The values are of the relaxed structure.", "rev-vdW-DF2": -1.76, "r²SCAN+rVV10": -1.95, "optB88-vdW": -2.16, "BEEF-vdW": -1.41}, {"member": "R = pentafluorophenyl", "note": "Protons moved as it relaxed. In each cell the molecules have given none to the face, where by the equation they give 2. The values are of the relaxed structure.", "rev-vdW-DF2": -1.44, "r²SCAN+rVV10": -1.63, "optB88-vdW": -1.76, "BEEF-vdW": -1.07}, {"member": "R = phenyl", "note": "Protons moved as it relaxed. In each cell the molecules have given none to the face, where by the equation they give 2. The values are of the relaxed structure.", "rev-vdW-DF2": -1.52, "r²SCAN+rVV10": -1.68, "optB88-vdW": -1.77, "BEEF-vdW": -1.02}, {"member": "R = benzyl", "note": "Protons moved as it relaxed. In each cell the molecules have given none to the face, where by the equation they give 2. The values are of the relaxed structure.", "rev-vdW-DF2": -1.63, "r²SCAN+rVV10": -1.78, "optB88-vdW": -1.9, "BEEF-vdW": -1.16}, {"member": "R = octyl", "note": "Protons moved as it relaxed. In each cell the molecules have given none to the face, where by the equation they give 2. The values are of the relaxed structure.", "rev-vdW-DF2": -1.87, "r²SCAN+rVV10": -1.97, "optB88-vdW": -2.26, "BEEF-vdW": -1.37}, {"member": "R = 1H,1H,2H,2H-perfluorodecyl", "note": "Protons moved as it relaxed. In each cell the molecules have given none to the face, where by the equation they give 2. The values are of the relaxed structure.", "rev-vdW-DF2": -1.99, "r²SCAN+rVV10": -2.26, "optB88-vdW": -2.63, "BEEF-vdW": -1.76}, {"member": "R = 11-aminoundecyl", "note": "Protons moved as it relaxed. In each cell the molecules have given none to the face, where by the equation they give 2. The values are of the relaxed structure.", "rev-vdW-DF2": -2.22, "r²SCAN+rVV10": -2.32, "optB88-vdW": -2.74, "BEEF-vdW": -1.68}, {"member": "R = 11-hydroxyundecyl", "note": "Protons moved as it relaxed. In each cell the molecules have given none to the face, where by the equation they give 2. The values are of the relaxed structure.", "rev-vdW-DF2": -2.22, "r²SCAN+rVV10": -2.32, "optB88-vdW": -2.73, "BEEF-vdW": -1.68}, {"member": "R = undec-10-enyl", "note": "Protons moved as it relaxed. In each cell the molecules have given none to the face, where by the equation they give 2. The values are of the relaxed structure.", "rev-vdW-DF2": -2.05, "r²SCAN+rVV10": -2.16, "optB88-vdW": -2.54, "BEEF-vdW": -1.53}, {"member": "R = undecyl", "note": "Protons moved as it relaxed. In each cell the molecules have given none to the face, where by the equation they give 2. The values are of the relaxed structure.", "rev-vdW-DF2": -2.14, "r²SCAN+rVV10": -2.23, "optB88-vdW": -2.63, "BEEF-vdW": -1.59}, {"member": "R = biphenyl-4-yl", "note": "Protons moved as it relaxed. In each cell the molecules have given none to the face, where by the equation they give 2. The values are of the relaxed structure.", "rev-vdW-DF2": -1.9, "r²SCAN+rVV10": -2.04, "optB88-vdW": -2.29, "BEEF-vdW": -1.32}, {"member": "R = dodecyl", "note": "Protons moved as it relaxed. In each cell the molecules have given none to the face, where by the equation they give 2. The values are of the relaxed structure.", "rev-vdW-DF2": -2.22, "r²SCAN+rVV10": -2.32, "optB88-vdW": -2.74, "BEEF-vdW": -1.65}, {"member": "R = octadecyl", "note": "Protons moved as it relaxed. In each cell the molecules have given none to the face, where by the equation they give 2. The values are of the relaxed structure.", "rev-vdW-DF2": -2.76, "r²SCAN+rVV10": -2.85, "optB88-vdW": -3.5, "BEEF-vdW": -2.1}], "agreement": {"margin": 0.1, "all methods": {"on_each_member's_sign": {"agree": 15, "disagree": 0}, "on_each_pair's_order": {"agree": 80, "disagree": 2, "too_close_to_tell": 23}}, "r²SCAN+rVV10 against rev-vdW-DF2": {"on_each_member's_sign": {"agree": 15, "disagree": 0}, "on_each_pair's_order": {"agree": 83, "disagree": 0, "too_close_to_tell": 22}, "mean_difference": -0.133, "mean_absolute_difference_as_percent_of_the_mean_size": 7.0, "mean_absolute_difference_in_changes_between_members_as_percent_of_their_mean_size": 12.4}, "optB88-vdW against rev-vdW-DF2": {"on_each_member's_sign": {"agree": 15, "disagree": 0}, "on_each_pair's_order": {"agree": 88, "disagree": 0, "too_close_to_tell": 17}, "mean_difference": -0.424, "mean_absolute_difference_as_percent_of_the_mean_size": 22.2, "mean_absolute_difference_in_changes_between_members_as_percent_of_their_mean_size": 41.4}, "BEEF-vdW against rev-vdW-DF2": {"on_each_member's_sign": {"agree": 15, "disagree": 0}, "on_each_pair's_order": {"agree": 82, "disagree": 2, "too_close_to_tell": 21}, "mean_difference": 0.484, "mean_absolute_difference_as_percent_of_the_mean_size": 25.4, "mean_absolute_difference_in_changes_between_members_as_percent_of_their_mean_size": 27.5}}}, {"quantity": "the change of work function, in eV", "methods_and_checks": ["Plane-wave PAW DFT in VASP 6.6.1, at 0 K with no vibrations. rev-vdW-DF2 relaxed the structures, and r²SCAN+rVV10, optB88-vdW and BEEF-vdW are single points on those. These calculations missed our marks against measured monolayers, as their changes of work function are off by 69 to 87%, mostly too negative, and their energies are unchecked. A second, harder search of 55 random layers found a packing over 0.1 eV lower for 3 of them, by up to 0.3 eV (16%). It moved their changes of work function, which depend strongly on the packing, by about 0.14 eV (12%) on average, and by up to 1.6 eV."], "members": [{"member": "R = ethyl", "note": "Protons moved as it relaxed. In each cell the molecules have given none to the face, where by the equation they give 2. The values are of the relaxed structure.", "rev-vdW-DF2": -2.03, "r²SCAN+rVV10": -2.07, "optB88-vdW": -2.03, "BEEF-vdW": -2.02}, {"member": "R = butyl", "note": "Protons moved as it relaxed. In each cell the molecules have given none to the face, where by the equation they give 2. The values are of the relaxed structure.", "rev-vdW-DF2": -1.9, "r²SCAN+rVV10": -1.94, "optB88-vdW": -1.91, "BEEF-vdW": -1.89}, {"member": "R = 1H,1H,2H,2H-perfluorohexyl", "note": "Protons moved as it relaxed. In each cell the molecules have given none to the face, where by the equation they give 2. The values are of the relaxed structure.", "rev-vdW-DF2": -0.65, "r²SCAN+rVV10": -0.67, "optB88-vdW": -0.65, "BEEF-vdW": -0.62}, {"member": "R = pentafluorophenyl", "note": "Protons moved as it relaxed. In each cell the molecules have given none to the face, where by the equation they give 2. The values are of the relaxed structure.", "rev-vdW-DF2": -1.0, "r²SCAN+rVV10": -1.05, "optB88-vdW": -0.99, "BEEF-vdW": -0.96}, {"member": "R = phenyl", "note": "Protons moved as it relaxed. In each cell the molecules have given none to the face, where by the equation they give 2. The values are of the relaxed structure.", "rev-vdW-DF2": -2.35, "r²SCAN+rVV10": -2.39, "optB88-vdW": -2.37, "BEEF-vdW": -2.34}, {"member": "R = benzyl", "note": "Protons moved as it relaxed. In each cell the molecules have given none to the face, where by the equation they give 2. The values are of the relaxed structure.", "rev-vdW-DF2": -2.08, "r²SCAN+rVV10": -2.12, "optB88-vdW": -2.09, "BEEF-vdW": -2.07}, {"member": "R = octyl", "note": "Protons moved as it relaxed. In each cell the molecules have given none to the face, where by the equation they give 2. The values are of the relaxed structure.", "rev-vdW-DF2": -1.89, "r²SCAN+rVV10": -1.93, "optB88-vdW": -1.9, "BEEF-vdW": -1.88}, {"member": "R = 1H,1H,2H,2H-perfluorodecyl", "note": "Protons moved as it relaxed. In each cell the molecules have given none to the face, where by the equation they give 2. The values are of the relaxed structure.", "rev-vdW-DF2": -0.62, "r²SCAN+rVV10": -0.64, "optB88-vdW": -0.62, "BEEF-vdW": -0.59}, {"member": "R = 11-aminoundecyl", "note": "Protons moved as it relaxed. In each cell the molecules have given none to the face, where by the equation they give 2. The values are of the relaxed structure.", "rev-vdW-DF2": -1.82, "r²SCAN+rVV10": -1.88, "optB88-vdW": -1.83, "BEEF-vdW": -1.81}, {"member": "R = 11-hydroxyundecyl", "note": "Protons moved as it relaxed. In each cell the molecules have given none to the face, where by the equation they give 2. The values are of the relaxed structure.", "rev-vdW-DF2": -1.72, "r²SCAN+rVV10": -1.77, "optB88-vdW": -1.72, "BEEF-vdW": -1.7}, {"member": "R = undec-10-enyl", "note": "Protons moved as it relaxed. In each cell the molecules have given none to the face, where by the equation they give 2. The values are of the relaxed structure.", "rev-vdW-DF2": -1.53, "r²SCAN+rVV10": -1.55, "optB88-vdW": -1.54, "BEEF-vdW": -1.52}, {"member": "R = undecyl", "note": "Protons moved as it relaxed. In each cell the molecules have given none to the face, where by the equation they give 2. The values are of the relaxed structure.", "rev-vdW-DF2": -1.97, "r²SCAN+rVV10": -2.01, "optB88-vdW": -1.98, "BEEF-vdW": -1.96}, {"member": "R = biphenyl-4-yl", "note": "Protons moved as it relaxed. In each cell the molecules have given none to the face, where by the equation they give 2. The values are of the relaxed structure.", "rev-vdW-DF2": -2.43, "r²SCAN+rVV10": -2.47, "optB88-vdW": -2.44, "BEEF-vdW": -2.42}, {"member": "R = dodecyl", "note": "Protons moved as it relaxed. In each cell the molecules have given none to the face, where by the equation they give 2. The values are of the relaxed structure.", "rev-vdW-DF2": -1.91, "r²SCAN+rVV10": -1.96, "optB88-vdW": -1.92, "BEEF-vdW": -1.9}, {"member": "R = octadecyl", "note": "Protons moved as it relaxed. In each cell the molecules have given none to the face, where by the equation they give 2. The values are of the relaxed structure.", "rev-vdW-DF2": -1.91, "r²SCAN+rVV10": -1.95, "optB88-vdW": -1.92, "BEEF-vdW": -1.9}], "agreement": {"margin": 0.3, "all methods": {"on_each_member's_sign": {"agree": 15, "disagree": 0}, "on_each_pair's_order": {"agree": 65, "disagree": 0, "too_close_to_tell": 40}}, "r²SCAN+rVV10 against rev-vdW-DF2": {"on_each_member's_sign": {"agree": 15, "disagree": 0}, "on_each_pair's_order": {"agree": 65, "disagree": 0, "too_close_to_tell": 40}, "mean_difference": -0.0393, "mean_absolute_difference_as_percent_of_the_mean_size": 2.3, "mean_absolute_difference_in_changes_between_members_as_percent_of_their_mean_size": 2.1}, "optB88-vdW against rev-vdW-DF2": {"on_each_member's_sign": {"agree": 15, "disagree": 0}, "on_each_pair's_order": {"agree": 66, "disagree": 0, "too_close_to_tell": 39}, "mean_difference": -0.00667, "mean_absolute_difference_as_percent_of_the_mean_size": 0.5, "mean_absolute_difference_in_changes_between_members_as_percent_of_their_mean_size": 1.2}, "BEEF-vdW against rev-vdW-DF2": {"on_each_member's_sign": {"agree": 15, "disagree": 0}, "on_each_pair's_order": {"agree": 66, "disagree": 0, "too_close_to_tell": 39}, "mean_difference": 0.0153, "mean_absolute_difference_as_percent_of_the_mean_size": 0.9, "mean_absolute_difference_in_changes_between_members_as_percent_of_their_mean_size": 1.5}}}]}